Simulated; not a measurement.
{"formula": "Sc2TiNi3", "space_group": "Immm", "property": "Bader charges", "method": {"name": "r²SCAN, with Bader's analysis of the density", "program": "our DFT code", "known_error": "In our tests on over 100 crystals, our DFT code's and VASP's mean charges of an element differed by 0.01 e in the median, and by about 0.3 e at most, in perchlorates, where our DFT code's match a calculation with all the electrons."}, "notes": ["Sites are numbered by element in the order of the structure's list, and are given only where an element's atoms differ by 0.05 e or more.", "A Bader charge is not an oxidation state: in a salt it's usually smaller, and in an alloy it also counts how the atoms share the space.", "Our own script averages the atoms' charges, and gives any maximum of the density on a bond between two like atoms of a non-metal or metalloid to those atoms.", "Electrons between the atoms, as in an electride, count as an atom's unless the density has a maximum there."], "caution": "The crystal's structure or ground state is in some doubt; see the notes after the results.", "values": {"mean_charges_e": {"Sc": 1.49, "Ti": 1.3, "Ni": -1.43}, "charges_of_unlike_sites_e": {"Ni1": -1.1, "Ni2": -1.6}, "mean_basin_volumes_Å3": {"Sc": 11.4, "Ti": 10.0, "Ni": 19.5}}, "structure": {"cell": {"a": 3.17, "b": 4.11, "c": 14.018}, "sites": [["Sc", "4i", 0, 0, 0.3277], ["Ti", "2b", 0, 0.5, 0.5], ["Ni", "2d", 0.5, 0, 0.5], ["Ni", "4i", 0, 0, 0.1302]], "relaxed_in": "r²SCAN", "starting_structure": "a guess, made by putting other elements into another crystal's structure, and relaxing or resizing it with learned potentials"}, "ground_state": {"method": "r²SCAN", "program": "our DFT code", "energy_above_hull_meV_per_atom": 0, "magnetic_order": "none"}, "notes_on_the_results": {"notes": ["The remaining notes are on the crystal's structure and ground state.", "Learned potentials relaxed some other structures of this formula and put them higher, and DFT didn't calculate them, so one may still be lower."]}, "run_times": {"this_property": ["Our DFT code, r²SCAN single point with Bader charges (6 atoms, 960 k-points): 27 s on 4 vCPUs (AMD EPYC)."]}}